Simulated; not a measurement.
{"formula": "LaRh2As", "space_group": "Cmcm", "property": "orbital make-up of the electronic states", "method": {"name": "r²SCAN, with Löwdin's projections of the states", "program": "our DFT code", "known_error": "In our tests on 61 crystals, our DFT code and VASP agreed within 0.05 eV on a centre and 1 point on a share nine times in ten, but another choice of orbitals often changes a share by 10 to 60% of itself, and typically moves a centre by 0.1 eV, or by 0.3 for an early metal's d and 0.7 for a metal's p."}, "notes": ["Our DFT code projects the states on free atoms' orbitals, made orthogonal by Löwdin's method, and our own script averages over energy, so counts and shares are approximate.", "A shell's centre is the mean energy of the middle 80% of its filled states, over all its element's atoms, and its marks are the means around their 10% and 90% points. Its count includes its share of the bonds, so a formally empty shell has one too.", "Energies are from the Fermi level, and states are counted down to −12 eV, or −17 for La 5d, As 4s and As 4p. A shell may have gaps between its marks, so its centre is a mean and needn't be a level. Weight in a distant band can pull a mark far out, and the centre too.", "Densities of states are of both spins, and are converged to about 5%, except beside narrow peaks and in dips. Those at the Fermi level are averaged over about 0.1 eV, so beside a steep edge they take in its tail.", "The rest of the states lies in shells that aren't named, such as most elements' outer s, or in no orbital, as between the atoms. Most metals' empty p shells aren't projected on, so their neighbours' counts and shares take in part of that weight.", "The d shell of La is wide enough to take in part of the neighbours' states, so its weight in the filled states and at the Fermi level can be too high.", "The f shell of La is empty in the free atom, so its count is mixed in from other states, and its weight in the filled states and at the Fermi level depends much on the projection."], "values": {"filled_shells": {"La 5d": {"electrons_per_atom": 2.0, "centre_eV": -2.85, "lower_mark_eV": -6.9, "upper_mark_eV": -0.7}, "La 4f": {"electrons_per_atom": 0.2, "centre_eV": -2.0, "lower_mark_eV": -4.1, "upper_mark_eV": -0.5}, "Rh 4d": {"electrons_per_atom": 8.3, "centre_eV": -2.81, "lower_mark_eV": -5.0, "upper_mark_eV": -1.3}, "As 4s": {"electrons_per_atom": 1.5, "centre_eV": -12.36, "lower_mark_eV": -12.7, "upper_mark_eV": -8.1}, "As 4p": {"electrons_per_atom": 3.4, "centre_eV": -4.78, "lower_mark_eV": -6.2, "upper_mark_eV": -1.6}}, "states_at_the_fermi_level_per_eV_per_atom": 0.41, "mean_states_per_eV_per_atom_in_ranges_from_the_fermi_level": {"−1.5 to 0 eV": 0.59, "−0.3 to 0 eV": 0.36, "0 to 0.3 eV": 0.61, "0 to 1.5 eV": 0.72}, "shares_at_the_fermi_level_percent": {"Rh 4d": 53, "La 5d": 19, "As 4p": 13, "La 4f": 3, "As 4s": 1, "the rest": 10}, "states_at_the_fermi_level_per_eV_per_atom_of_its_element": {"La 5d": 0.32, "La 4f": 0.055, "Rh 4d": 0.43, "As 4s": 0.02, "As 4p": 0.22}}, "structure": {"cell": {"a": 4.093, "b": 18.715, "c": 4.057}, "sites": [["La", "4c", 0, 0.0978, 0.25], ["Rh", "4c", 0, 0.4547, 0.25], ["Rh", "4c", 0, 0.7507, 0.25], ["As", "4c", 0, 0.325, 0.25]], "relaxed_in": "r²SCAN", "starting_structure": "a guess, made by putting other elements into another crystal's structure, and relaxing or resizing it with learned potentials"}, "ground_state": {"method": "r²SCAN", "program": "our DFT code", "energy_above_hull_meV_per_atom": 0, "magnetic_order": "none"}, "notes_on_the_results": {"notes": ["Within 1.5 eV of the Fermi level the density of states, per eV and atom and averaged over about 0.1 eV, is highest (1.34) at the lower end of that range. Within 1.5 eV of the Fermi level it is lowest (0.27) at −0.45 eV."]}, "run_times": {"this_property": ["Our DFT code, r²SCAN single point with density of states (8 atoms, 9×9×9 k-mesh, 4,624-point k-mesh for the density of states): 44 s on 16 vCPUs (AMD EPYC)."]}}